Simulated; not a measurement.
{"series": "Adsorption of SiH3(NMe2) on H-ended Si, beyond DFT", "what_changes": "the face", "about": "These values are gathered from the members' own records, and the series may have further members that aren't given here. A pair of members is compared in the methods that have both. The methods disagree on it if two put it in opposite orders, each by more than any stated margin, and it's otherwise too close to tell if one is within that margin. Signs are counted likewise. A percentage is null where the mean size is within the margin. Agreement between methods doesn't show that they're right.", "quantities": [{"quantity": "adsorption energy, in eV", "methods_and_checks": ["Plane-wave PAW DFT, with one adsorbate in a periodic slab's cell. A learned potential proposed the poses, r²SCAN+rVV10 relaxed the best, and the other functionals took its lowest structure, which they relaxed again on metals and left as it was elsewhere, so another form may be lower in them. Each value is for the lowest structure found in which the adsorbate stays whole, counted from the clean slab and the free adsorbate, and is negative for binding. A member that reacted in every start, or in effect in its lowest structure, is missing. Reactions weren't searched for and no barrier was calculated, so a member with no remark on a lower product may be only metastable too. Members can also differ in their cell, as each one's coverage shows, and unlike surfaces in their slab's thickness and in how fully they're ended. The methods beyond DFT are single points on r²SCAN+rVV10's structures. The RPA takes the whole slab and PBEsol's orbitals, and rSE adds renormalised single excitations. A CCSD(T)-corrected value is RPA+rSE's on the slab, or failing that r²SCAN+rVV10's, plus CCSD(T)'s difference from it on a capped cluster."], "members": [{"member": "Si(100)-(2×1), with one H on each dimer atom", "note": "0.8 per nm²; no bond to the surface; in r²SCAN+rVV10 its class is unchecked against measurements; in RPA+rSE its class is unchecked against measurements", "RPA+rSE": -0.37, "RPA": -0.27, "r²SCAN+rVV10": -0.35, "rev-vdW-DF2": -0.36, "RPBE-D3": -0.33, "HSE06-D3": -0.49, "ωB97M-V": -0.46}, {"member": "Si(111), with one H on each top Si atom", "note": "0.9 per nm²; no bond to the surface; in r²SCAN+rVV10 its class is unchecked against measurements; in CCSD(T) its class is unchecked against measurements", "CCSD(T)-corrected": -0.29, "RPA+rSE": -0.29, "RPA": -0.22, "r²SCAN+rVV10": -0.28, "rev-vdW-DF2": -0.32, "RPBE-D3": -0.31, "HSE06-D3": -0.41, "ωB97M-V": -0.37}], "agreement": {"margin": 0.05, "all methods": {"on_each_member's_sign": {"agree": 2, "disagree": 0}, "on_each_pair's_order": {"agree": 0, "disagree": 0, "too_close_to_tell": 1}}, "RPA against RPA+rSE": {"on_each_member's_sign": {"agree": 2, "disagree": 0}, "on_each_pair's_order": {"agree": 0, "disagree": 0, "too_close_to_tell": 1}, "mean_difference": 0.085, "mean_absolute_difference_as_percent_of_the_mean_size": 25.8, "mean_absolute_difference_in_changes_between_members_as_percent_of_their_mean_size": 37.5}, "r²SCAN+rVV10 against RPA+rSE": {"on_each_member's_sign": {"agree": 2, "disagree": 0}, "on_each_pair's_order": {"agree": 1, "disagree": 0}, "mean_difference": 0.015, "mean_absolute_difference_as_percent_of_the_mean_size": 4.5, "mean_absolute_difference_in_changes_between_members_as_percent_of_their_mean_size": 12.5}, "rev-vdW-DF2 against RPA+rSE": {"on_each_member's_sign": {"agree": 2, "disagree": 0}, "on_each_pair's_order": {"agree": 0, "disagree": 0, "too_close_to_tell": 1}, "mean_difference": -0.01, "mean_absolute_difference_as_percent_of_the_mean_size": 6.1, "mean_absolute_difference_in_changes_between_members_as_percent_of_their_mean_size": 50.0}, "RPBE-D3 against RPA+rSE": {"on_each_member's_sign": {"agree": 2, "disagree": 0}, "on_each_pair's_order": {"agree": 0, "disagree": 0, "too_close_to_tell": 1}, "mean_difference": 0.01, "mean_absolute_difference_as_percent_of_the_mean_size": 9.1, "mean_absolute_difference_in_changes_between_members_as_percent_of_their_mean_size": 75.0}, "HSE06-D3 against RPA+rSE": {"on_each_member's_sign": {"agree": 2, "disagree": 0}, "on_each_pair's_order": {"agree": 1, "disagree": 0}, "mean_difference": -0.12, "mean_absolute_difference_as_percent_of_the_mean_size": 36.4, "mean_absolute_difference_in_changes_between_members_as_percent_of_their_mean_size": 0.0}, "ωB97M-V against RPA+rSE": {"on_each_member's_sign": {"agree": 2, "disagree": 0}, "on_each_pair's_order": {"agree": 1, "disagree": 0}, "mean_difference": -0.085, "mean_absolute_difference_as_percent_of_the_mean_size": 25.8, "mean_absolute_difference_in_changes_between_members_as_percent_of_their_mean_size": 12.5}}}]}